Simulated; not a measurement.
{"material": "6H SiC(0001)B on P4₂/nmc ZrO₂(101)", "family": "junctions of semiconductors and insulators", "design": {"substrate": "ZrO2 P4_2/nmc", "film": "SiC 6H", "fit": 1}, "method": "One abrupt interface between two stoichiometric slabs in vacuum, at 0 K, with the film strained to the substrate. Each crystal was relaxed beforehand in r²SCAN+rVV10 in VASP. The learned potential PET-MAD ranked its faces and endings, and with D3 chose the arrangement, and but for a ferromagnet set the film's thinning and inner displacements and each slab's far face, which DFT holds as they are. r²SCAN+rVV10 in our DFT code (PAW, 480 eV, dipole correction) relaxed up to 6 Å on each side of the interface, and the same atoms of each slab alone, for up to three pairs of endings. The values are those of the pair with the highest work of separation less what its two cuts cost in the potential. Band edges are those of the unstrained bulk crystals in HSE06, plus any spin–orbit shift from r²SCAN in VASP, lined up by the atoms' potentials in each slab's middle, and followed to the interface along any field there.", "check_against_measurements": {"summary": "The valence offsets were compared with published measurements on 103 pairs, whatever face was measured, and the conduction offsets on 40, many of them derived from measured gaps. They were 0.91 and 0.93 eV off (root mean square). Half of the valence offsets were within 0.38 eV, but 19 missed by over 1 eV, and the worst by 3.9 eV. Sorted afterwards, those with a face that is said to be made neutral by a partly filled plane, or with a warning of a field, did no better than predicting no change, and those with a gap of over 6 eV were about 1.2 eV off. The work and the dipole are unchecked. About a fifth of the library was added after this comparison: most of its magnets, ordered alloys and semimetals, every crystal of over 24 atoms, and those with Pr, Nd or a noble gas.", "properties": {"valence offset": {"bar": "missed, with a mean error in a change of 0.92 eV, against a bar of 0.35 and 1.76 for predicting no change", "least_change_taken_as_resolved": "0.95 eV"}, "conduction offset": {"bar": "missed, with a mean error in a change of 0.70 eV, against a bar of 0.35 and 1.42 for predicting no change", "least_change_taken_as_resolved": "0.95 eV"}}}, "warnings": ["Nothing tests whether the two crystals would react, or whether this interface could be grown. Other faces, endings or oxygen contents can give very different values."], "caution": "Some of these results are doubtful; see the notes after them.", "substrate": {"formula": "ZrO2", "space_group": "P4_2/nmc", "lattice_lengths_A": [3.596, 3.596, 5.201], "face": "(101)", "cells_in_the_ending": 1, "outer_planes_before_relaxing": "O₂, Zr₂ at 0.9 Å, O₂ at 1.6 Å, O₂ at 3.1 Å", "hse06_gap_eV": 5.69, "spin_orbit_coupling_included": true, "bare_ionisation_energy_eV": 8.27, "bare_electron_affinity_eV": 2.57}, "film": {"formula": "SiC", "space_group": "P6_3mc (6H)", "lattice_lengths_A": [3.074, 3.074, 15.086], "face": "(0001)B", "cells_in_the_ending": 4, "outer_planes_before_relaxing": "C₃, Si₄ at 0.6 Å, C₄ at 2.5 Å", "hse06_gap_eV": 2.91, "spin_orbit_coupling_included": false, "bare_ionisation_energy_eV": 7.45, "bare_electron_affinity_eV": 4.54}, "fit": "8 cells of SiC(0001)B on 3 of ZrO₂(101), with [11-20] along [10-1], in 68.2 Å² and 270 atoms; the film is strained by +2.8% and +1.3% in the plane and −0.4% along its normal", "values": {"valence_offset_eV": 2.55, "conduction_offset_eV": -0.23, "work_of_separation_J_per_m2": 2.62, "shortest_distance_across_A": 1.74, "interface_dipole_eV": 1.73, "alignment": "straddling (type I), with the lower conduction edge in SiC and the higher valence edge in SiC"}, "standard_errors": {"valence_offset_eV": 0.07, "conduction_offset_eV": 0.07}, "definitions": {"valence_offset_eV": "The film's valence edge less the substrate's.", "conduction_offset_eV": "The film's conduction edge less the substrate's.", "work_of_separation_J_per_m2": "The energy to part the interface into two relaxed slabs, with the film still strained.", "shortest_distance_across_A": "The shortest distance between an atom of the substrate and one of the film.", "interface_dipole_eV": "How far joining raises the film's levels against the substrate's, from where a common vacuum level puts them.", "standard_errors": "Rough allowances for tied endings, a field in a slab or charge in r²SCAN's bands. They aren't statistical, and leave out the method's own error."}, "search": ["the learned potential PET-MAD, with D3's dispersion, relaxed 30 placings of 3 pairs of endings, and has a work of separation of 2.67 J/m² for this one", "ZrO₂ ends, before relaxing and in one cell of its face, in O₂, Zr₂ at 0.9 Å, O₂ at 1.6 Å, O₂ at 3.1 Å", "SiC(0001)B is made neutral by a partly filled outer plane, and ends, before relaxing and in 4 cells of its face, in C₃, Si₄ at 0.6 Å, C₄ at 2.5 Å"], "other_endings": ["in the same DFT with SiC ending in Si, C₄ at 1.9 Å, Si₄ at 2.5 Å, which ranks 1.11 J/m² behind: valence offset +3.89 eV, conduction offset +1.12 eV, dipole +1.74 eV and work of separation 1.30 J/m²", "in the same DFT with SiC ending in Si, C₄ at 1.9 Å, Si₄ at 2.5 Å, which ranks 1.26 J/m² behind: valence offset +4.01 eV, conduction offset +1.23 eV, dipole +1.75 eV and work of separation 1.29 J/m²"], "bonding": "shortest distance across 1.74 Å (Si–O, the film's atom first); contacts within 1.17 times their covalent radii and 0.7 Å of both atoms' shortest: Si–O 5.9 per nm² at 1.74–1.78 Å, C–Zr 8.8 per nm² at 2.44–2.66 Å", "structure": {"cell_A": [[0.0, 6.323, 0.0], [-10.788, 0.0, 0.0], [0.0, 0.0, 56.0]], "symbols": "O O Zr Zr O O O O Zr Zr O O O O Zr Zr O O O O Zr Zr O O O O Zr Zr O O O O Zr Zr O O O O Zr Zr O O O O Zr Zr O O O O Zr Zr O O O O Zr Zr O O O O Zr Zr O O O O Zr Zr O O O O Zr Zr O O O O Zr Zr O O O O Zr Zr O O O O Zr Zr O O O O Zr Zr O O O O Zr Zr O O O O Zr Zr O O O O Zr Zr O O O O Zr Zr O O C Si Si Si Si C C C C Si Si Si Si C C C C Si Si Si Si C C C C Si Si Si Si C C C C Si Si Si Si C C C C Si Si Si Si C C C C Si Si Si Si C C C C Si Si Si Si C C C C Si Si Si Si C C C C Si Si Si Si C C C C Si Si Si Si C C C C Si Si Si Si C C C C Si Si Si Si C C C C Si Si Si Si C C C C Si Si Si Si C C C C Si Si Si Si C C C C Si Si Si Si C C C C Si Si Si Si C C C", "substrate_atoms": 126, "positions_from_the_learned_potential_A": [[-5.41, 5.76, 6.77], [-7.19, 2.26, 6.99], [-7.17, 4.58, 7.72], [-5.4, 1.31, 7.6], [-5.39, 3.7, 8.29], [-7.2, 0.11, 8.55], [-5.4, 1.54, 9.69], [-7.19, 4.3, 9.95], [-7.19, 0.29, 10.6], [-5.39, 3.41, 10.55], [-5.39, 5.74, 11.17], [-7.19, 2.17, 11.45], [-5.39, 3.61, 12.64], [-7.19, 0.02, 12.93], [-7.19, 2.33, 13.52], [-5.39, 5.49, 13.52], [-5.39, 1.47, 14.11], [-7.19, 4.21, 14.41], [-5.39, 5.66, 15.59], [-7.19, 2.07, 15.89], [-7.19, 4.37, 16.48], [-5.39, 1.21, 16.48], [-5.39, 3.52, 17.07], [-7.19, 6.25, 17.37], [-5.39, 1.38, 18.55], [-7.19, 4.11, 18.85], [-7.19, 0.09, 19.44], [-5.39, 3.26, 19.44], [-5.39, 5.56, 20.03], [-7.19, 1.97, 20.32], [-5.33, 3.39, 21.48], [-7.17, 6.21, 21.85], [-7.22, 2.13, 22.36], [-5.38, 5.24, 22.37], [-5.44, 1.49, 23.22], [-7.05, 4.05, 23.16], [-5.27, 5.52, 24.44], [-7.58, 2.39, 25.18], [-6.9, 4.32, 25.27], [-5.58, 1.22, 25.41], [-5.12, 3.21, 25.4], [-7.18, 6.32, 25.62], [-1.82, 5.76, 6.77], [-3.59, 2.26, 6.99], [-3.58, 4.58, 7.72], [-1.8, 1.31, 7.6], [-1.79, 3.7, 8.29], [-3.6, 0.11, 8.55], [-1.8, 1.54, 9.69], [-3.59, 4.3, 9.95], [-3.59, 0.29, 10.6], [-1.8, 3.41, 10.55], [-1.8, 5.74, 11.17], [-3.6, 2.17, 11.45], [-1.8, 3.61, 12.64], [-3.6, 0.02, 12.93], [-3.6, 2.33, 13.52], [-1.8, 5.49, 13.52], [-1.8, 1.47, 14.11], [-3.6, 4.21, 14.41], [-1.8, 5.66, 15.59], [-3.6, 2.07, 15.89], [-3.6, 4.37, 16.48], [-1.8, 1.21, 16.48], [-1.8, 3.52, 17.07], [-3.6, 6.25, 17.37], [-1.8, 1.38, 18.55], [-3.6, 4.11, 18.85], [-3.6, 0.09, 19.44], [-1.8, 3.26, 19.44], [-1.8, 5.56, 20.03], [-3.6, 1.97, 20.32], [-1.88, 3.39, 21.47], [-3.6, 6.27, 21.89], [-3.6, 2.18, 22.33], [-1.82, 5.25, 22.35], [-1.77, 1.48, 23.2], [-3.61, 4.02, 23.27], [-1.91, 5.52, 24.42], [-3.59, 0.63, 25.68], [-3.6, 4.59, 25.37], [-1.62, 1.22, 25.39], [-2.08, 3.21, 25.37], [-3.72, 6.12, 28.07], [-9.01, 5.76, 6.77], [-10.79, 2.26, 6.99], [-10.77, 4.58, 7.72], [-8.99, 1.31, 7.6], [-8.98, 3.7, 8.29], [-0.01, 0.11, 8.55], [-8.99, 1.54, 9.69], [-10.78, 4.3, 9.95], [-10.79, 0.29, 10.6], [-8.99, 3.41, 10.55], [-8.99, 5.74, 11.17], [-0.0, 2.17, 11.45], [-8.99, 3.61, 12.64], [0.0, 0.02, 12.93], [0.0, 2.33, 13.52], [-8.99, 5.49, 13.52], [-8.99, 1.47, 14.11], [0.0, 4.21, 14.41], [-8.99, 5.66, 15.59], [0.0, 2.07, 15.89], [0.0, 4.37, 16.48], [-8.99, 1.21, 16.48], [-8.99, 3.52, 17.07], [0.0, 6.25, 17.37], [-8.99, 1.38, 18.55], [0.0, 4.11, 18.85], [0.0, 0.09, 19.44], [-8.99, 3.26, 19.44], [-8.99, 5.56, 20.03], [0.0, 1.97, 20.32], [-8.99, 3.36, 21.58], [-0.02, 6.23, 21.86], [-10.75, 2.13, 22.39], [-8.99, 5.28, 22.48], [-8.97, 1.16, 23.11], [-0.15, 4.07, 23.14], [-9.0, 5.05, 24.54], [-10.44, 2.37, 25.03], [-0.3, 4.32, 25.24], [-9.0, 0.82, 25.38], [-9.14, 3.38, 27.89], [-0.03, 6.32, 25.63], [-9.01, 0.02, 49.23], [-1.81, 0.02, 48.58], [-9.86, 4.83, 48.35], [-1.88, 3.18, 48.35], [-9.86, 1.53, 48.35], [-8.99, 3.18, 47.9], [-0.92, 4.78, 47.9], [-9.0, 0.02, 47.54], [-0.92, 1.58, 47.9], [-9.01, 3.18, 45.92], [-0.93, 4.77, 45.92], [-9.01, 0.02, 45.75], [-0.93, 1.59, 45.92], [-2.72, 1.58, 45.29], [-0.05, 0.02, 45.29], [-2.72, 4.78, 45.29], [-0.03, 3.18, 45.33], [-2.72, 1.6, 43.39], [-0.02, 0.02, 43.39], [-2.72, 4.76, 43.39], [-0.02, 3.18, 43.39], [-9.01, 3.18, 42.77], [-0.92, 4.76, 42.77], [-9.01, 0.02, 42.77], [-0.92, 1.6, 42.77], [-9.0, 3.18, 40.88], [-0.91, 4.76, 40.88], [-9.0, 0.02, 40.88], [-0.91, 1.6, 40.88], [-1.81, 0.02, 40.27], [-9.9, 4.76, 40.27], [-1.81, 3.18, 40.27], [-9.9, 1.6, 40.27], [-1.8, 0.02, 38.38], [-9.89, 4.76, 38.38], [-1.8, 3.18, 38.38], [-9.89, 1.6, 38.38], [-2.69, 1.6, 37.77], [-10.78, 0.02, 37.77], [-2.69, 4.76, 37.77], [-10.78, 3.18, 37.77], [-2.7, 1.6, 35.87], [-0.0, 0.02, 35.87], [-2.7, 4.76, 35.87], [-0.0, 3.18, 35.87], [-1.8, 0.02, 35.26], [-9.9, 4.76, 35.26], [-1.8, 3.18, 35.26], [-9.9, 1.6, 35.26], [-1.81, 0.02, 33.37], [-9.9, 4.76, 33.37], [-1.81, 3.18, 33.37], [-9.9, 1.6, 33.37], [-9.01, 3.18, 32.74], [-0.91, 4.76, 32.76], [-9.01, 0.02, 32.75], [-0.92, 1.6, 32.76], [-9.02, 3.19, 30.85], [-0.91, 4.78, 30.87], [-9.04, 0.02, 30.85], [-0.92, 1.6, 30.86], [-2.74, 1.61, 30.27], [-0.04, 0.03, 30.26], [-2.71, 4.77, 30.32], [-0.03, 3.18, 30.25], [-2.65, 1.85, 28.41], [-0.05, 0.05, 28.31], [-2.7, 4.72, 28.45], [-0.1, 3.23, 28.34], [-0.95, 4.79, 27.75], [-9.02, 0.09, 27.75], [-0.97, 1.63, 27.75], [-3.61, 3.18, 49.23], [-7.2, 3.18, 48.58], [-4.47, 1.67, 48.35], [-7.27, 0.02, 48.35], [-4.47, 4.69, 48.35], [-3.59, 0.02, 47.9], [-6.32, 1.61, 47.9], [-3.61, 3.18, 47.54], [-6.31, 4.74, 47.9], [-3.61, 0.02, 45.92], [-6.32, 1.61, 45.92], [-3.62, 3.18, 45.75], [-6.32, 4.75, 45.92], [-8.11, 4.74, 45.29], [-5.44, 3.18, 45.29], [-8.11, 1.62, 45.29], [-5.42, 0.02, 45.33], [-8.12, 4.76, 43.39], [-5.42, 3.18, 43.39], [-8.12, 1.6, 43.39], [-5.42, 0.02, 43.39], [-3.62, 0.02, 42.77], [-6.31, 1.6, 42.77], [-3.62, 3.18, 42.77], [-6.31, 4.76, 42.77], [-3.61, 0.02, 40.88], [-6.31, 1.6, 40.88], [-3.61, 3.18, 40.88], [-6.31, 4.76, 40.88], [-7.2, 3.18, 40.27], [-4.5, 1.6, 40.27], [-7.2, 0.02, 40.27], [-4.5, 4.76, 40.27], [-7.19, 3.18, 38.38], [-4.5, 1.6, 38.38], [-7.19, 0.02, 38.38], [-4.5, 4.76, 38.38], [-8.09, 4.76, 37.77], [-5.39, 3.18, 37.77], [-8.09, 1.6, 37.77], [-5.39, 0.02, 37.77], [-8.09, 4.76, 35.87], [-5.39, 3.18, 35.87], [-8.09, 1.6, 35.87], [-5.39, 0.02, 35.87], [-7.2, 3.18, 35.26], [-4.5, 1.6, 35.26], [-7.2, 0.02, 35.26], [-4.5, 4.76, 35.26], [-7.2, 3.18, 33.37], [-4.51, 1.6, 33.37], [-7.2, 0.02, 33.37], [-4.51, 4.76, 33.37], [-3.61, 0.02, 32.77], [-6.31, 1.6, 32.76], [-3.61, 3.18, 32.77], [-6.32, 4.76, 32.76], [-3.62, 0.01, 30.88], [-6.29, 1.6, 30.88], [-3.64, 3.19, 30.89], [-6.33, 4.74, 30.87], [-8.14, 4.77, 30.24], [-5.43, 3.17, 30.28], [-8.1, 1.61, 30.26], [-5.43, 6.31, 30.29], [-8.15, 4.82, 28.33], [-5.42, 3.15, 28.34], [-7.92, 1.38, 28.41], [-5.46, 6.21, 28.4], [-6.17, 1.51, 27.78], [-3.63, 3.28, 27.83], [-6.37, 4.67, 27.74]], "relaxed_positions_A": [[-5.41, 5.76, 6.77], [-7.19, 2.26, 6.99], [-7.17, 4.58, 7.72], [-5.4, 1.31, 7.6], [-5.39, 3.7, 8.29], [-7.2, 0.11, 8.55], [-5.4, 1.54, 9.69], [-7.19, 4.3, 9.95], [-7.19, 0.29, 10.6], [-5.39, 3.41, 10.55], [-5.39, 5.74, 11.17], [-7.19, 2.17, 11.45], [-5.39, 3.61, 12.64], [-7.19, 0.02, 12.93], [-7.19, 2.33, 13.52], [-5.39, 5.49, 13.52], [-5.39, 1.47, 14.11], [-7.19, 4.21, 14.41], [-5.39, 5.66, 15.59], [-7.19, 2.07, 15.89], [-7.19, 4.37, 16.48], [-5.39, 1.21, 16.48], [-5.39, 3.52, 17.07], [-7.19, 6.25, 17.37], [-5.39, 1.38, 18.55], [-7.19, 4.11, 18.85], [-7.19, 0.09, 19.44], [-5.39, 3.26, 19.44], [-5.39, 5.56, 20.03], [-7.19, 1.97, 20.32], [-5.32, 3.4, 21.46], [-7.16, 6.2, 21.81], [-7.22, 2.14, 22.4], [-5.37, 5.26, 22.39], [-5.42, 1.44, 23.18], [-7.03, 4.07, 23.14], [-5.25, 5.49, 24.47], [-7.56, 2.36, 25.01], [-6.9, 4.28, 25.27], [-5.57, 1.19, 25.4], [-5.13, 3.18, 25.36], [-7.18, 6.3, 25.53], [-1.82, 5.76, 6.77], [-3.59, 2.26, 6.99], [-3.58, 4.58, 7.72], [-1.8, 1.31, 7.6], [-1.79, 3.7, 8.29], [-3.6, 0.11, 8.55], [-1.8, 1.54, 9.69], [-3.59, 4.3, 9.95], [-3.59, 0.29, 10.6], [-1.8, 3.41, 10.55], [-1.8, 5.74, 11.17], [-3.6, 2.17, 11.45], [-1.8, 3.61, 12.64], [-3.6, 0.02, 12.93], [-3.6, 2.33, 13.52], [-1.8, 5.49, 13.52], [-1.8, 1.47, 14.11], [-3.6, 4.21, 14.41], [-1.8, 5.66, 15.59], [-3.6, 2.07, 15.89], [-3.6, 4.37, 16.48], [-1.8, 1.21, 16.48], [-1.8, 3.52, 17.07], [-3.6, 6.25, 17.37], [-1.8, 1.38, 18.55], [-3.6, 4.11, 18.85], [-3.6, 0.09, 19.44], [-1.8, 3.26, 19.44], [-1.8, 5.56, 20.03], [-3.6, 1.97, 20.32], [-1.89, 3.41, 21.46], [-3.6, 6.25, 21.83], [-3.6, 2.19, 22.33], [-1.82, 5.27, 22.37], [-1.79, 1.43, 23.16], [-3.6, 4.0, 23.27], [-1.92, 5.5, 24.44], [-3.58, 0.65, 25.65], [-3.58, 4.54, 25.42], [-1.62, 1.19, 25.37], [-2.06, 3.18, 25.32], [-3.77, 6.04, 28.0], [-9.01, 5.76, 6.77], [-10.79, 2.26, 6.99], [-10.77, 4.58, 7.72], [-8.99, 1.31, 7.6], [-8.98, 3.7, 8.29], [-0.01, 0.11, 8.55], [-8.99, 1.54, 9.69], [-10.78, 4.3, 9.95], [-10.79, 0.29, 10.6], [-8.99, 3.41, 10.55], [-8.99, 5.74, 11.17], [-0.0, 2.17, 11.45], [-8.99, 3.61, 12.64], [0.0, 0.02, 12.93], [0.0, 2.33, 13.52], [-8.99, 5.49, 13.52], [-8.99, 1.47, 14.11], [0.0, 4.21, 14.41], [-8.99, 5.66, 15.59], [0.0, 2.07, 15.89], [0.0, 4.37, 16.48], [-8.99, 1.21, 16.48], [-8.99, 3.52, 17.07], [0.0, 6.25, 17.37], [-8.99, 1.38, 18.55], [0.0, 4.11, 18.85], [0.0, 0.09, 19.44], [-8.99, 3.26, 19.44], [-8.99, 5.56, 20.03], [0.0, 1.97, 20.32], [-8.99, 3.36, 21.58], [-0.02, 6.22, 21.83], [-10.74, 2.14, 22.44], [-8.98, 5.28, 22.47], [-8.96, 1.12, 23.06], [-0.16, 4.1, 23.12], [-9.01, 5.01, 24.53], [-10.46, 2.32, 24.85], [-0.29, 4.29, 25.24], [-8.99, 0.8, 25.37], [-9.21, 3.46, 27.8], [-0.01, 6.3, 25.59], [-9.02, 0.02, 49.21], [-1.82, 0.02, 48.56], [-9.87, 4.83, 48.33], [-1.89, 3.18, 48.34], [-9.87, 1.53, 48.34], [-9.0, 3.18, 47.89], [-0.93, 4.77, 47.88], [-9.01, 0.02, 47.52], [-0.93, 1.58, 47.89], [-9.02, 3.18, 45.91], [-0.94, 4.77, 45.9], [-9.03, 0.02, 45.74], [-0.94, 1.59, 45.9], [-2.73, 1.58, 45.27], [-0.06, 0.02, 45.27], [-2.73, 4.78, 45.27], [-0.04, 3.18, 45.32], [-2.73, 1.6, 43.37], [-0.04, 0.02, 43.37], [-2.73, 4.76, 43.37], [-0.04, 3.18, 43.37], [-9.02, 3.18, 42.76], [-0.93, 4.76, 42.76], [-9.02, 0.02, 42.76], [-0.93, 1.6, 42.76], [-9.02, 3.18, 40.87], [-0.92, 4.76, 40.87], [-9.02, 0.02, 40.87], [-0.92, 1.6, 40.87], [-1.82, 0.02, 40.25], [-9.91, 4.76, 40.25], [-1.82, 3.18, 40.25], [-9.91, 1.6, 40.25], [-1.81, 0.02, 38.36], [-9.9, 4.76, 38.36], [-1.81, 3.18, 38.36], [-9.9, 1.6, 38.36], [-2.71, 1.6, 37.75], [-10.8, 0.02, 37.75], [-2.71, 4.76, 37.75], [-10.8, 3.18, 37.75], [-2.71, 1.6, 35.86], [-0.01, 0.02, 35.86], [-2.71, 4.76, 35.86], [-0.01, 3.18, 35.86], [-1.82, 0.02, 35.24], [-9.91, 4.76, 35.24], [-1.82, 3.18, 35.24], [-9.91, 1.6, 35.24], [-1.82, 0.02, 33.35], [-9.91, 4.76, 33.35], [-1.82, 3.18, 33.35], [-9.91, 1.6, 33.35], [-9.02, 3.18, 32.73], [-0.92, 4.76, 32.75], [-9.02, 0.02, 32.73], [-0.93, 1.6, 32.74], [-9.03, 3.19, 30.83], [-0.92, 4.77, 30.86], [-9.05, 0.01, 30.83], [-0.93, 1.6, 30.83], [-2.76, 1.6, 30.23], [-0.05, 0.03, 30.23], [-2.73, 4.77, 30.29], [-0.04, 3.19, 30.22], [-2.63, 1.89, 28.38], [-0.06, 0.07, 28.29], [-2.73, 4.72, 28.42], [-0.12, 3.27, 28.31], [-0.99, 4.81, 27.71], [-9.03, 0.08, 27.71], [-0.95, 1.65, 27.71], [-3.62, 3.18, 49.21], [-7.21, 3.18, 48.56], [-4.48, 1.67, 48.33], [-7.29, 0.02, 48.34], [-4.48, 4.69, 48.34], [-3.61, 0.02, 47.89], [-6.33, 1.61, 47.88], [-3.62, 3.18, 47.52], [-6.33, 4.74, 47.89], [-3.63, 0.02, 45.91], [-6.33, 1.6, 45.9], [-3.63, 3.18, 45.74], [-6.33, 4.75, 45.9], [-8.12, 4.74, 45.27], [-5.46, 3.18, 45.27], [-8.12, 1.61, 45.27], [-5.44, 0.02, 45.32], [-8.13, 4.76, 43.37], [-5.43, 3.18, 43.37], [-8.13, 1.6, 43.37], [-5.43, 0.02, 43.37], [-3.63, 0.02, 42.76], [-6.32, 1.6, 42.76], [-3.63, 3.18, 42.76], [-6.32, 4.76, 42.76], [-3.62, 0.02, 40.87], [-6.32, 1.6, 40.87], [-3.62, 3.18, 40.87], [-6.32, 4.76, 40.87], [-7.21, 3.18, 40.25], [-4.52, 1.6, 40.25], [-7.21, 0.02, 40.25], [-4.52, 4.76, 40.25], [-7.21, 3.18, 38.36], [-4.51, 1.6, 38.36], [-7.21, 0.02, 38.36], [-4.51, 4.76, 38.36], [-8.1, 4.76, 37.75], [-5.4, 3.18, 37.75], [-8.1, 1.6, 37.75], [-5.4, 0.02, 37.75], [-8.1, 4.76, 35.86], [-5.41, 3.18, 35.86], [-8.1, 1.6, 35.86], [-5.41, 0.02, 35.86], [-7.21, 3.18, 35.24], [-4.51, 1.6, 35.24], [-7.21, 0.02, 35.24], [-4.51, 4.76, 35.24], [-7.22, 3.18, 33.35], [-4.52, 1.6, 33.35], [-7.22, 0.02, 33.35], [-4.52, 4.76, 33.35], [-3.63, 0.02, 32.75], [-6.32, 1.59, 32.75], [-3.63, 3.18, 32.75], [-6.33, 4.76, 32.75], [-3.64, 0.01, 30.86], [-6.3, 1.59, 30.86], [-3.65, 3.19, 30.86], [-6.34, 4.73, 30.85], [-8.16, 4.76, 30.21], [-5.44, 3.17, 30.26], [-8.11, 1.61, 30.23], [-5.44, 6.3, 30.26], [-8.18, 4.82, 28.3], [-5.43, 3.13, 28.33], [-7.91, 1.33, 28.4], [-5.47, 6.18, 28.37], [-6.18, 1.49, 27.74], [-3.64, 3.27, 27.76], [-6.4, 4.64, 27.7]], "largest_force_eV_per_A": 0.036}, "notes_on_the_results": {"known_limit": "The crystals have begun to react or mix, which the values include, where atoms have lost at least half of their shortest bonds to their own crystal and are bonded to the other: 2 O of ZrO₂ (from Zr to Si). Where a line on other endings gives only their values, their warnings weren't printed. Such an ending may have a field, charge in its bands, next to no gap or rearranged atoms, as about half of those in a test of junctions did.", "warnings": ["The slab of SiC carries a field, by which its levels are put 0.45 eV higher at the interface than in its middle. The values are less sure for that.", "Alone, the slab of SiC has states deep in its gap, as a face that isn't fully reconstructed does. Its bare levels, the dipole and the work may therefore be far from a real surface's.", "The joined cell has next to no gap in r²SCAN, so the offsets depend on how the states there are filled.", "The interface has rearranged, moving an atom of O in ZrO₂ by 1.9 Å. The work includes that, and another search could end elsewhere."]}, "run_times": ["structure search with the learned potential PET-MAD and D3 (270 atoms): 1,287 s on 16 vCPUs (AMD EPYC).", "r²SCAN+rVV10 potentials and edges of a bulk crystal in our DFT code, 2 runs (6 to 12 atoms): 4 to 10 s each on 16 vCPUs (AMD EPYC).", "HSE06 band edges of a bulk crystal in our DFT code, 2 runs (6 to 12 atoms): 6 to 13 s each on 16 vCPUs (AMD EPYC, Intel Xeon).", "r²SCAN+rVV10 relaxation of a slab in our DFT code, 7 runs (126 to 270 atoms): 100 to 1,436 s each on 16 vCPUs (AMD EPYC, Intel Xeon).", "r²SCAN+rVV10 single point of a slab in our DFT code, 7 runs (126 to 270 atoms): 39 to 271 s each on 16 vCPUs (AMD EPYC, Intel Xeon)."]}